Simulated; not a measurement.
{"series": "Ordered monolayers: R = octyl; bare Ir(111); 5.24 molecules per nm²", "what_changes": "the head", "about": "These values are gathered from the members' own records, and the series may have further members that aren't given here. A pair of members is compared in the methods that have both. The methods disagree on it if two put it in opposite orders, each by more than any stated margin, and it's otherwise too close to tell if one is within that margin. Signs are counted likewise. A percentage is null where the mean size is within the margin. Agreement between methods doesn't show that they're right.", "quantities": [{"quantity": "the energy of the equation, per molecule, in eV"}, {"quantity": "the change of work function, in eV", "members": [{"member": "R–COOH → RCOO* + ½ H₂", "rev-vdW-DF2": -2.29, "r²SCAN+rVV10": -2.27, "optB88-vdW": -2.22, "BEEF-vdW": -2.1}, {"member": "R–C≡CH → RCC* + ½ H₂", "rev-vdW-DF2": -2.62, "r²SCAN+rVV10": -2.67, "optB88-vdW": -2.55, "BEEF-vdW": -2.45}, {"member": "R–NH₂ → RNH₂*", "rev-vdW-DF2": -3.67, "r²SCAN+rVV10": -3.72, "optB88-vdW": -3.65, "BEEF-vdW": -3.6}, {"member": "R–OH → RO* + ½ H₂", "rev-vdW-DF2": -1.36, "r²SCAN+rVV10": -1.3, "optB88-vdW": -1.28, "BEEF-vdW": -1.15}, {"member": "R–PO(OH)₂ → RPO₃* + H₂", "rev-vdW-DF2": -2.08, "r²SCAN+rVV10": -1.94, "optB88-vdW": -1.99, "BEEF-vdW": -1.83}, {"member": "R–PO(OH)₂ → RPO₃H* + ½ H₂", "rev-vdW-DF2": -2.76, "r²SCAN+rVV10": -2.72, "optB88-vdW": -2.7, "BEEF-vdW": -2.56}, {"member": "R–SH → RS* + ½ H₂", "rev-vdW-DF2": -2.36, "r²SCAN+rVV10": -2.34, "optB88-vdW": -2.31, "BEEF-vdW": -2.19}, {"member": "R–SO₃H → RSO₃* + ½ H₂", "rev-vdW-DF2": -3.57, "r²SCAN+rVV10": -3.56, "optB88-vdW": -3.51, "BEEF-vdW": -3.37}], "agreement": {"margin": 0.3, "r²SCAN+rVV10 against rev-vdW-DF2": {"on_each_member's_sign": {"agree": 8, "disagree": 0}, "on_each_pair's_order": {"agree": 22, "disagree": 0, "too_close_to_tell": 6}, "mean_difference": 0.0237, "mean_absolute_difference_as_percent_of_the_mean_size": 1.9, "mean_absolute_difference_in_changes_between_members_as_percent_of_their_mean_size": 7.8}, "optB88-vdW against rev-vdW-DF2": {"on_each_member's_sign": {"agree": 8, "disagree": 0}, "on_each_pair's_order": {"agree": 22, "disagree": 0, "too_close_to_tell": 6}, "mean_difference": 0.0625, "mean_absolute_difference_as_percent_of_the_mean_size": 2.4, "mean_absolute_difference_in_changes_between_members_as_percent_of_their_mean_size": 2.7}, "BEEF-vdW against rev-vdW-DF2": {"on_each_member's_sign": {"agree": 8, "disagree": 0}, "on_each_pair's_order": {"agree": 22, "disagree": 0, "too_close_to_tell": 6}, "mean_difference": 0.182, "mean_absolute_difference_as_percent_of_the_mean_size": 7.0, "mean_absolute_difference_in_changes_between_members_as_percent_of_their_mean_size": 6.2}}}]}